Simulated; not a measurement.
{"material": "Pm-3m ThTe(111) on P-6m2 InSe(0001)", "family": "metals on semiconductors and insulators", "design": {"substrate": "InSe P-6m2", "film": "ThTe", "fit": 1}, "method": "One abrupt interface between two stoichiometric slabs in vacuum, at 0 K, with the film strained to the substrate. Indices are on the axes of each space group's standard setting. Each crystal was relaxed beforehand in r²SCAN+rVV10 in VASP. The learned potential PET-MAD ranked its faces and endings, and with D3 chose the arrangement, and but for magnetic metals and some other magnets set the film's thinning and inner displacements and each slab's far face, which DFT holds as they are. r²SCAN+rVV10 in our DFT code (PAW, 480 eV, dipole correction) relaxed up to 6 Å on each side of the interface, and the same atoms of each slab alone, for up to three pairs of endings. The values are those of the pair with the highest work of separation less the cost of its two cuts, which is the potential's less what the bare slabs gain in DFT. Band edges are those of the unstrained bulk crystals in HSE06, plus any spin–orbit shift from r²SCAN in VASP, lined up by the atoms' potentials in each slab's middle, and followed to the interface along any field there.", "check_against_measurements": {"summary": "The barriers were compared with published measurements on 249 pairs, whatever face was measured and with a pair's two barriers related by its measured gap, and were 0.45 eV off for electrons and 0.53 for holes (root mean square), with the largest misses on wide gaps. Their differences between two substrates under one metal beat predicting none, though for electrons only narrowly without the gaps of over 5 eV, but those between two metals on one substrate didn't: they were 0.44 eV off against 0.38, though 70% of those measured at 0.2 eV or more had the right sign. The works were compared with those of 62 pairs, mostly from liquid drops on ceramics or glass and then raised by 28% (the median by which the solid metals' calculated surface energies exceed their liquids' measured surface tensions), and were 0.76 J/m² too high on average, most of all on nitrides, SiC and diamond, and their differences were worse than predicting none (1.04 against 0.54 J/m²). The dipole is unchecked. Where two metals' barriers were calculated to differ by 0.65 eV or more, the measured difference was typically a third of that, so a ranking of metals is the calculation's, and may not hold in real contacts. The 25 electron barriers that were calculated at 0.6 eV or less, with 1.5 eV or more for holes, were 0.5 eV too low on average. About a fifth of the library was added after this comparison: most of its magnets, ordered alloys and semimetals, every crystal of over 24 atoms, and those with Pr, Nd or a noble gas. Eleven electron barriers with those metals, seven of them Cr's, were then 0.77 eV off, or 0.43 without Cr on BN, which was 2.2 eV too low. Three more were stopped unfinished.", "properties": {"electron barrier": {"bar": "missed, with an error in a change of substrate of 0.63 eV, against a bar of 0.40 and 1.31 for predicting no change", "least_change_taken_as_resolved": "0.65 eV"}, "hole barrier": {"bar": "missed, with an error in a change of substrate of 0.80 eV, against a bar of 0.40 and 1.71 for predicting no change", "least_change_taken_as_resolved": "0.8 eV"}}, "failed": {"a barrier's change between two metals on one substrate": "an error of 0.44 eV, against a bar of 0.40 and 0.38 for predicting no change", "work of separation": "an error in a change of 1.04 J/m², against a bar of 0.45 and 0.54 for predicting no change"}}, "known_limit": "Against measurements of liquid metals on crystals with a gap, this method's works of separation did worse than predicting no change. They are those of ideal, clean faces, and can be many times the measured ones, above all on diamond, SiC and nitrides.", "warnings": ["Nothing tests how far the two crystals would react in time, or whether this interface could be grown. Other faces, endings or oxygen contents can give very different values."], "caution": "Some of these results are doubtful; see the notes after them.", "substrate": {"formula": "InSe", "space_group": "P-6m2", "lattice_lengths_A": [4.026, 4.026, 16.891], "face": "(0001)", "cells_in_the_ending": 1, "outer_planes_before_relaxing": "Se, In at 1.3 Å", "on_the_relaxed_bare_face": "each element's outermost atom lies at a depth of 0.0 Å for Se and 1.3 Å for In", "hse06_gap_eV": 1.1, "r2scan_rvv10_gap_without_spin_orbit_coupling_eV": 0.79, "spin_orbit_coupling_included": true, "bare_ionisation_energy_eV": 5.66, "bare_electron_affinity_eV": 4.56}, "film": {"formula": "ThTe", "space_group": "Pm-3m", "lattice_lengths_A": [3.852, 3.852, 3.852], "face": "(111)", "cells_in_the_ending": 1, "outer_planes_before_relaxing": "Th, Te at 1.1 Å, Th at 2.2 Å", "on_the_relaxed_bare_face": "each element's outermost atom lies at a depth of 0.0 Å for Th and 0.8 Å for Te", "note": "The lattice lengths are the unstrained crystal's, and the bare levels the strained film's.", "bare_work_function_eV": 2.87}, "fit": "4 cells of ThTe(111) on 7 of InSe(0001), with [01-1] along [5-4-10], in 98.3 Å² and 160 atoms; the film is strained by −2.2% and −2.2% in the plane and +2.6% along its normal", "values": {"electron_barrier_eV": 0.72, "hole_barrier_eV": 0.38, "work_of_separation_J_per_m2": 2.25, "shortest_distance_across_A": 2.75, "interface_dipole_eV": -2.41}, "standard_errors": {}, "definitions": {"electron_barrier_eV": "The substrate's conduction edge less the Fermi level.", "hole_barrier_eV": "The Fermi level less the substrate's valence edge.", "work_of_separation_J_per_m2": "The energy to part the interface into two relaxed slabs, with the film still strained.", "shortest_distance_across_A": "The shortest distance between an atom of the substrate and one of the film.", "interface_dipole_eV": "How far joining raises the film's levels against the substrate's, from where a common vacuum level puts them."}, "search": ["the learned potential PET-MAD, with D3's dispersion, relaxed 32 placings of 2 pairs of endings, and has a work of separation of 2.13 J/m² for this one", "InSe ends, before relaxing and in one cell of its face, in Se, In at 1.3 Å", "ThTe ends, before relaxing and in one cell of its face, in Th, Te at 1.1 Å, Th at 2.2 Å"], "other_endings": [], "bonding": "shortest distance across 2.75 Å (Th–Se, the film's atom first); contacts within 1.17 times their covalent radii and 0.7 Å of both atoms' shortest: Th–Se 18.3 per nm² at 2.75–3.08 Å, Th–In 1.0 per nm² at 3.36 Å", "structure": {"cell_A": [[-2.013, 10.46, 0.0], [-8.052, -6.973, 0.0], [0.0, 0.0, 60.48]], "symbols": "Se In In Se Se In In Se Se In In Se Se In In Se Se In In Se Se In In Se Se In In Se Se In In Se Se In In Se Se In In Se Se In In Se Se In In Se Se In In Se Se In In Se Se In In Se Se In In Se Se In In Se Se In In Se Se In In Se Se In In Se Se In In Se Se In In Se Se In In Se Se In In Se Se In In Se Se In In Se Se In In Se Se In In Se Te Th Te Th Te Th Te Th Te Th Te Th Te Th Te Th Te Th Te Th Te Th Te Th Te Th Te Th Te Th Te Th Te Th Te Th Te Th Te Th Te Th Te Th Te Th Te Th", "substrate_atoms": 112, "positions_from_the_learned_potential_A": [[-6.03, -3.48, 7.45], [-6.03, -1.16, 8.72], [-6.04, -1.16, 11.51], [-6.04, -3.49, 12.77], [-4.03, -2.32, 15.9], [-6.04, -3.49, 17.16], [-6.04, -3.49, 19.95], [-4.03, -2.32, 21.22], [-6.04, -3.49, 24.34], [-6.04, -1.16, 25.61], [-6.04, -1.16, 28.4], [-6.04, -3.49, 29.66], [-4.03, -2.32, 32.79], [-6.06, -3.49, 34.03], [-5.55, -3.3, 36.78], [-4.46, -2.41, 39.96], [-8.05, 0.01, 7.45], [-8.05, 2.33, 8.72], [-8.05, 2.32, 11.51], [-8.05, -0.0, 12.77], [-6.04, 1.16, 15.9], [-8.05, -0.0, 17.16], [-8.05, -0.0, 19.95], [-6.04, 1.16, 21.22], [-8.05, -0.0, 24.34], [-8.05, 2.32, 25.61], [-8.05, 2.32, 28.4], [-8.05, -0.0, 29.66], [-6.04, 1.16, 32.79], [-8.06, 0.0, 34.04], [-7.05, 0.06, 36.67], [-5.48, 2.59, 39.83], [-4.02, 0.01, 7.45], [-4.02, 2.33, 8.72], [-4.03, 2.32, 11.51], [-4.03, -0.0, 12.77], [-2.01, 1.16, 15.9], [-4.03, -0.0, 17.16], [-4.03, -0.0, 19.95], [-2.01, 1.16, 21.22], [-4.03, -0.0, 24.34], [-4.03, 2.32, 25.61], [-4.03, 2.32, 28.4], [-4.03, -0.0, 29.66], [-2.01, 1.16, 32.79], [-4.03, 0.0, 34.16], [-4.14, 0.23, 37.16], [-0.68, 0.96, 39.88], [-6.03, 3.49, 7.45], [-6.03, 5.82, 8.72], [-6.04, 5.81, 11.51], [-6.04, 3.49, 12.77], [-4.03, 4.65, 15.9], [-6.04, 3.49, 17.16], [-6.04, 3.49, 19.95], [-4.03, 4.65, 21.22], [-6.04, 3.49, 24.34], [-6.04, 5.81, 25.61], [-6.04, 5.81, 28.4], [-6.04, 3.49, 29.66], [-4.03, 4.65, 32.79], [-6.03, 3.48, 34.1], [-4.52, 3.26, 36.62], [-3.55, 5.5, 37.88], [-8.05, -6.97, 7.45], [-8.05, -4.64, 8.72], [-8.05, -4.65, 11.51], [0.0, 0.0, 12.77], [-8.05, 4.65, 15.9], [0.0, 0.0, 17.16], [0.0, 0.0, 19.95], [-8.05, 4.65, 21.22], [0.0, 0.0, 24.34], [-8.05, -4.65, 25.61], [-8.05, -4.65, 28.4], [0.0, 0.0, 29.66], [-8.05, 4.65, 32.79], [-0.01, 0.01, 34.04], [-0.88, -0.55, 36.71], [-7.53, 5.05, 38.62], [-2.01, 3.49, 7.45], [-2.01, 5.82, 8.72], [-2.01, 5.81, 11.51], [-2.01, 3.49, 12.77], [-8.05, -2.32, 15.9], [-2.01, 3.49, 17.16], [-2.01, 3.49, 19.95], [-8.05, -2.32, 21.22], [-2.01, 3.49, 24.34], [-2.01, 5.81, 25.61], [-2.01, 5.81, 28.4], [-2.01, 3.49, 29.66], [-8.05, -2.32, 32.79], [-2.02, 3.49, 34.06], [-1.46, 2.36, 36.68], [-7.94, -2.42, 37.79], [-4.02, 6.98, 7.45], [-2.01, -1.16, 8.72], [-2.01, -1.16, 11.51], [-4.03, 6.97, 12.77], [-2.01, 8.14, 15.9], [-4.03, 6.97, 17.16], [-4.03, 6.97, 19.95], [-2.01, 8.14, 21.22], [-4.03, 6.97, 24.34], [-2.01, -1.16, 25.61], [-2.01, -1.16, 28.4], [-4.03, 6.97, 29.66], [-2.01, 8.14, 32.79], [-4.04, 6.98, 34.08], [-4.77, 7.7, 36.71], [-9.06, 1.33, 37.94], [-4.53, -2.54, 53.03], [-3.52, 8.5, 51.88], [-4.53, 5.59, 50.7], [-4.53, -2.54, 49.69], [-3.52, 8.5, 48.54], [-4.52, 5.6, 47.42], [-4.52, -2.54, 46.28], [-3.52, 8.5, 45.12], [-4.55, 5.59, 44.02], [-4.5, -2.47, 42.95], [-3.34, 8.29, 41.6], [-5.05, 5.48, 40.23], [-1.51, 6.18, 53.03], [-6.54, -0.22, 51.88], [-7.55, -3.12, 50.7], [-1.51, 6.17, 49.69], [-6.54, -0.22, 48.54], [-7.54, -3.12, 47.42], [-1.5, 6.18, 46.28], [-6.54, -0.21, 45.12], [-7.54, -3.14, 43.98], [-1.51, 6.19, 43.09], [-6.82, -0.27, 41.57], [-7.17, -3.52, 40.3], [-5.54, 2.69, 53.03], [-2.52, 3.27, 51.88], [-3.52, 0.36, 50.7], [-5.53, 2.69, 49.69], [-2.51, 3.27, 48.54], [-3.52, 0.37, 47.42], [-5.53, 2.69, 46.28], [-2.51, 3.27, 45.1], [-3.52, 0.37, 43.92], [-5.5, 2.62, 42.88], [-2.44, 3.57, 41.57], [-3.56, 0.39, 40.56], [-0.5, 0.95, 53.03], [-7.55, 5.01, 51.88], [-8.55, 2.11, 50.7], [-0.5, 0.94, 49.69], [-7.55, 5.01, 48.54], [-8.55, 2.11, 47.42], [-0.5, 0.95, 46.28], [-7.55, 5.01, 45.25], [-8.54, 2.13, 44.03], [-0.56, 0.91, 42.9], [-7.53, 5.02, 42.17], [-8.42, 2.63, 40.28]], "relaxed_positions_A": [[-6.03, -3.48, 7.45], [-6.03, -1.16, 8.72], [-6.04, -1.16, 11.51], [-6.04, -3.49, 12.77], [-4.03, -2.32, 15.9], [-6.04, -3.49, 17.16], [-6.04, -3.49, 19.95], [-4.03, -2.32, 21.22], [-6.04, -3.49, 24.34], [-6.04, -1.16, 25.61], [-6.04, -1.16, 28.4], [-6.04, -3.49, 29.66], [-4.03, -2.32, 32.79], [-6.06, -3.5, 34.0], [-5.52, -3.37, 36.72], [-4.47, -2.33, 39.94], [-8.05, 0.01, 7.45], [-8.05, 2.33, 8.72], [-8.05, 2.32, 11.51], [-8.05, 0.0, 12.77], [-6.04, 1.16, 15.9], [-8.05, 0.0, 17.16], [-8.05, 0.0, 19.95], [-6.04, 1.16, 21.22], [-8.05, 0.0, 24.34], [-8.05, 2.32, 25.61], [-8.05, 2.32, 28.4], [-8.05, 0.0, 29.66], [-6.04, 1.16, 32.79], [-8.05, 0.01, 34.05], [-7.07, 0.1, 36.71], [-5.49, 2.63, 39.82], [-4.02, 0.01, 7.45], [-4.02, 2.33, 8.72], [-4.03, 2.32, 11.51], [-4.03, 0.0, 12.77], [-2.01, 1.16, 15.9], [-4.03, 0.0, 17.16], [-4.03, 0.0, 19.95], [-2.01, 1.16, 21.22], [-4.03, 0.0, 24.34], [-4.03, 2.32, 25.61], [-4.03, 2.32, 28.4], [-4.03, 0.0, 29.66], [-2.01, 1.16, 32.79], [-4.02, 0.0, 34.14], [-4.06, 0.18, 37.13], [-0.68, 1.0, 39.88], [-6.03, 3.49, 7.45], [-6.03, 5.82, 8.72], [-6.04, 5.81, 11.51], [-6.04, 3.49, 12.77], [-4.03, 4.65, 15.9], [-6.04, 3.49, 17.16], [-6.04, 3.49, 19.95], [-4.03, 4.65, 21.22], [-6.04, 3.49, 24.34], [-6.04, 5.81, 25.61], [-6.04, 5.81, 28.4], [-6.04, 3.49, 29.66], [-4.03, 4.65, 32.79], [-6.04, 3.47, 34.11], [-4.49, 3.24, 36.6], [-3.53, 5.5, 37.85], [-8.05, -6.97, 7.45], [-8.05, -4.64, 8.72], [-8.05, -4.65, 11.51], [0.0, 0.0, 12.77], [-8.05, 4.65, 15.9], [0.0, 0.0, 17.16], [0.0, 0.0, 19.95], [-8.05, 4.65, 21.22], [0.0, 0.0, 24.34], [-8.05, -4.65, 25.61], [-8.05, -4.65, 28.4], [0.0, 0.0, 29.66], [-8.05, 4.65, 32.79], [0.01, -0.01, 34.03], [-0.86, -0.49, 36.67], [-7.56, 5.09, 38.63], [-2.01, 3.49, 7.45], [-2.01, 5.82, 8.72], [-2.01, 5.81, 11.51], [-2.01, 3.49, 12.77], [-8.05, -2.32, 15.9], [-2.01, 3.49, 17.16], [-2.01, 3.49, 19.95], [-8.05, -2.32, 21.22], [-2.01, 3.49, 24.34], [-2.01, 5.81, 25.61], [-2.01, 5.81, 28.4], [-2.01, 3.49, 29.66], [-8.05, -2.32, 32.79], [-2.02, 3.5, 34.06], [-1.53, 2.39, 36.69], [-7.92, -2.39, 37.74], [-4.02, 6.98, 7.45], [-2.01, -1.16, 8.72], [-2.01, -1.16, 11.51], [-4.03, 6.97, 12.77], [-2.01, 8.14, 15.9], [-4.03, 6.97, 17.16], [-4.03, 6.97, 19.95], [-2.01, 8.14, 21.22], [-4.03, 6.97, 24.34], [-2.01, -1.16, 25.61], [-2.01, -1.16, 28.4], [-4.03, 6.97, 29.66], [-2.01, 8.14, 32.79], [-4.03, 6.98, 34.06], [-4.74, 7.72, 36.7], [-9.16, 1.32, 37.96], [-4.55, -2.49, 53.09], [-3.54, 8.55, 51.94], [-4.54, 5.64, 50.75], [-4.54, -2.49, 49.75], [-3.54, 8.55, 48.6], [-4.54, 5.64, 47.48], [-4.54, -2.49, 46.34], [-3.54, 8.56, 45.14], [-4.55, 5.64, 44.13], [-4.54, -2.48, 42.92], [-3.38, 8.39, 41.69], [-5.02, 5.54, 40.2], [-1.53, 6.23, 53.09], [-6.56, -0.17, 51.94], [-7.56, -3.07, 50.75], [-1.53, 6.22, 49.75], [-6.56, -0.17, 48.6], [-7.56, -3.07, 47.48], [-1.52, 6.23, 46.34], [-6.54, -0.16, 45.14], [-7.55, -3.08, 44.11], [-1.53, 6.22, 43.11], [-6.78, -0.2, 41.68], [-7.21, -3.42, 40.27], [-5.55, 2.74, 53.09], [-2.53, 3.32, 51.94], [-3.54, 0.41, 50.75], [-5.55, 2.74, 49.75], [-2.53, 3.32, 48.6], [-3.53, 0.41, 47.48], [-5.55, 2.74, 46.34], [-2.53, 3.31, 45.13], [-3.54, 0.42, 43.88], [-5.54, 2.73, 42.88], [-2.47, 3.53, 41.69], [-3.56, 0.45, 40.44], [-0.52, 1.0, 53.09], [-7.57, 5.06, 51.94], [-8.57, 2.16, 50.75], [-0.52, 0.99, 49.75], [-7.56, 5.06, 48.6], [-8.57, 2.16, 47.48], [-0.52, 1.0, 46.34], [-7.56, 5.06, 45.26], [-8.56, 2.17, 44.12], [-0.53, 0.99, 42.89], [-7.56, 5.07, 42.15], [-8.44, 2.63, 40.26]], "largest_force_eV_per_A": 0.03}, "notes_on_the_results": {"warnings": ["The joined cell has rearranged, moving an atom of Se in InSe by 2.3 Å, and another search could end elsewhere.", "The crystals have begun to react or mix, and the values include that. These atoms have lost at least half of their shortest bonds to their own crystal, and are bonded to the other: 4 Se of InSe (from In to Th)."]}, "run_times": ["structure search with the learned potential PET-MAD and D3 (160 atoms): 321 s on 16 vCPUs (AMD EPYC).", "r²SCAN+rVV10 potentials and edges of a bulk crystal in our DFT code (8 atoms): 7 s on 16 vCPUs (AMD EPYC).", "HSE06 band edges of a bulk crystal in our DFT code (8 atoms): 10 s on 16 vCPUs (AMD EPYC).", "r²SCAN+rVV10 relaxation of a slab in our DFT code, 2 runs (112 to 160 atoms): 128 to 929 s each on 16 vCPUs (Intel Xeon).", "r²SCAN+rVV10 single point of a slab in our DFT code (160 atoms): 343 s on 60 vCPUs (Intel Xeon).", "r²SCAN+rVV10 single point of a slab in our DFT code (112 atoms): 593 s on 16 vCPUs (Intel Xeon).", "r²SCAN+rVV10 relaxation of a slab in our DFT code (48 atoms): 478 s on 16 vCPUs (Intel Xeon).", "r²SCAN+rVV10 single point of a slab in our DFT code (48 atoms): 787 s on 16 vCPUs (Intel Xeon)."]}